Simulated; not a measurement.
{"series": "Adsorption of SiMe3Cl on metals with adsorbed O", "what_changes": "the metal, with its usual cover of O", "about": "These values are gathered from the members' own records, and the series may have further members that aren't given here. A pair of members is compared in the methods that have both. The methods disagree on it if two put it in opposite orders, each by more than any stated margin, and it's otherwise too close to tell if one is within that margin. Signs are counted likewise. A percentage is null where the mean size is within the margin. Agreement between methods doesn't show that they're right.", "quantities": [{"quantity": "adsorption energy, in eV", "methods_and_checks": ["Plane-wave PAW DFT, with one adsorbate in a periodic slab's cell. A learned potential proposed the poses, r²SCAN+rVV10 relaxed the best, and the other functionals took its lowest structure, which they relaxed again on metals and left as it was elsewhere, so another form may be lower in them. Each value is for the lowest structure found in which the adsorbate stays whole, counted from the clean slab and the free adsorbate, and is negative for binding. A member that reacted in every start, or in effect in its lowest structure, is missing. Reactions weren't searched for and no barrier was calculated, so a member with no remark on a lower product may be only metastable too. Members can also differ in their cell, as each one's coverage shows, and unlike surfaces in their slab's thickness and in how fully they're ended."], "members": [{"member": "Mo(110), with half a layer of O in threefold hollows (2×1)", "note": "0.9 per nm²; Cl bonded to the surface's Mo at 2.81 Å; the search also met a lower product of a reaction, at -2.05 eV in r²SCAN+rVV10; its class is unchecked against measurements", "r²SCAN+rVV10": -0.73, "rev-vdW-DF2": -0.62, "vdW-DF2": -0.53}, {"member": "Ru(0001), with a quarter layer of O in hcp hollows (2×2)", "note": "1.0 per nm²; Cl bonded to the surface's Ru at 2.54 Å; the search also met a lower product of a reaction, at -2.12 eV in r²SCAN+rVV10; its class is unchecked against measurements", "r²SCAN+rVV10": -1.0, "rev-vdW-DF2": -0.83, "vdW-DF2": -0.65}, {"member": "W(110), with half a layer of O in threefold hollows (2×1)", "note": "0.9 per nm²; Cl bonded to the surface's W at 2.90 Å; the search also met a lower product of a reaction, at -1.80 eV in r²SCAN+rVV10; its class is unchecked against measurements", "r²SCAN+rVV10": -0.65, "rev-vdW-DF2": -0.55, "vdW-DF2": -0.49}, {"member": "Ir(111), with a quarter layer of O in fcc hollows (2×2)", "note": "1.0 per nm²; Cl bonded to the surface's Ir at 2.53 Å; the search also met a lower product of a reaction, at -1.62 eV in r²SCAN+rVV10; its class is unchecked against measurements", "r²SCAN+rVV10": -0.92, "rev-vdW-DF2": -0.74, "vdW-DF2": -0.56}, {"member": "Pt(111), with a quarter layer of O in fcc hollows (2×2)", "note": "0.9 per nm²; Cl bonded to the surface's Pt at 2.62 Å; the search also met a lower product of a reaction, at -1.35 eV in r²SCAN+rVV10; its class is unchecked against measurements", "r²SCAN+rVV10": -0.77, "rev-vdW-DF2": -0.62, "vdW-DF2": -0.53}], "agreement": {"margin": 0.05, "all methods": {"on_each_member's_sign": {"agree": 5, "disagree": 0}, "on_each_pair's_order": {"agree": 5, "disagree": 0, "too_close_to_tell": 5}}, "rev-vdW-DF2 against r²SCAN+rVV10": {"on_each_member's_sign": {"agree": 5, "disagree": 0}, "on_each_pair's_order": {"agree": 9, "disagree": 0, "too_close_to_tell": 1}, "mean_difference": 0.142, "mean_absolute_difference_as_percent_of_the_mean_size": 17.4, "mean_absolute_difference_in_changes_between_members_as_percent_of_their_mean_size": 24.7}, "vdW-DF2 against r²SCAN+rVV10": {"on_each_member's_sign": {"agree": 5, "disagree": 0}, "on_each_pair's_order": {"agree": 5, "disagree": 0, "too_close_to_tell": 5}, "mean_difference": 0.262, "mean_absolute_difference_as_percent_of_the_mean_size": 32.2, "mean_absolute_difference_in_changes_between_members_as_percent_of_their_mean_size": 61.8}}}]}